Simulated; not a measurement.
{"property": "ideal tensile strength", "host": "Mo3Si", "host_structure": "Cr3Si-type", "load": "tension along [1 1 1]", "series": ["Ideal strengths of Cr3Si-type Mo3Si", "The ideal strength of Cr3Si-type crystals in tension along [1 1 1]"], "definition": "The crystal is stretched along [1 1 1], which is z, with its atoms and the other five stresses relaxed. The x axis is along [1 -1 0]. The ideal strength is the first peak of the true stress against the engineering strain, along a path that keeps the cell's periodicity and the symmetry that the load leaves. It is an upper bound for a crystal with no defects, and real ones usually fail far below it.", "method": "r²SCAN, PBEsol and RPBE each relaxed the crystal and followed its own path, in VASP 6.6.1 (a patched build), in a cell of 8 atoms with 686 k-points and Methfessel–Paxton smearing of 0.2 eV. All values are from plane waves to 600 eV and the PAW datasets Mo_sv_GW and Si. Stresses were corrected for the basis's Pulay stress. An optimiser of ours relaxed whatever the load's symmetry leaves free, until what was left should change the stress by about 1% or 0.02 GPa, though a point, even the peak, can be some 6% high where the crystal is about to give way. The highest point was then nudged, within that symmetry, and relaxed again more tightly. A fall of under 2% or 0.12 GPa isn't counted as a peak. The peak is the highest calculated point, so its strain can be off by half a step, and its stress can be about 2% low. The runs had no spin, and at the highest stress a start from parallel moments found no lower state. r²SCAN's path was tested near its highest stress, and further back if it was unstable there. The test took the phonons by finite displacements (Phonopy), at the 4 wavevectors of a supercell of 32 atoms with 108 k-points, and long waves in every direction from the elastic constants under that stress. It misses instabilities at other wavevectors, and any that has healed by that strain. Wavevectors are in the conventional cell's reciprocal vectors. There is no spin–orbit coupling, zero-point motion or temperature.", "known_errors": "On the cases calculated so far, the main method missed its check against published measurements, most of them taken from abstracts or at second hand: the limit in tension should be at least the strength of the best whiskers, nanowires and sheets, and was 2.4 times that at the median of 31 axes. But it was over 10% below in 5, mostly fcc metals along [1 1 0], whose measurements are themselves doubtful. Over all, the order was right in 84% of the pairs whose measurements differ by over 30%. In a sample of cases, a finer k-mesh with less smearing moved most peaks by under 1%, but several metals' by up to 7%. Where a curve pauses, the mesh can also decide whether that pause counts as the first peak, and so change the value severalfold. Single points in a second code, our DFT code, on the same structures gave most peak stresses within 2%, and all over 1 GPa within 6%. A metal's first slope is less certain than its peak. ", "peak_stress_GPa": {"r2SCAN": 32.8, "PBEsol": 31.8, "RPBE": 28.5}, "agreement": "The methods span 4.3 GPa, or 14% of their mean size.", "strain_at_the_peak_percent": {"r2SCAN": 20.0, "PBEsol": 20.0, "RPBE": 20.0}, "how_the_path_ends": {"r2SCAN, PBEsol and RPBE": "The stress passes through a smooth peak."}, "earlier_instability": "In r²SCAN no tested phonon or long wave is clearly unstable at a strain of 17.5%, where the stress is 98% of its highest.", "peak_stress_over_modulus_under_this_load_r2SCAN": 0.105, "unstrained_crystal": {"space_group": "Pm-3n (223)", "conventional_cell_to_which_the_indices_refer": {"r2SCAN": {"a_ang": 4.885}, "PBEsol": {"a_ang": 4.863}, "RPBE": {"a_ang": 4.927}}, "modulus_under_this_load_from_the_elastic_constants_r2SCAN_GPa": 311, "the_same_from_a_parabola_through_the_path's_first_three_points_r2SCAN_GPa": 311, "structure_r2SCAN": {"cell_ang": [[3.454, 1.994, 2.82], [-3.454, 1.994, 2.82], [0.0, -3.988, 2.82]], "atoms_ang": ["Mo 0.864 -1.496 2.115", "Mo 2.591 -0.499 3.525", "Mo 0.864 1.496 2.115", "Mo -0.864 2.493 3.525", "Mo -1.727 0.000 2.115", "Mo -1.727 -1.994 3.525", "Si 0.000 0.000 0.000", "Si 0.000 0.000 4.230"]}}, "path_r2SCAN": {"columns": ["strain_percent", "stress_GPa", "energy_meV_per_atom", "volume_change_percent", "strain_along_x_percent", "strain_along_y_percent", "the_Mo–Si_bond_that_stretches_most_ang"], "rows": ["0.0 | 0.0 | 0.0 | 0.0 | 0.0 | 0.0 | 2.731", "1.0 | 3.05 | 1.4 | 0.4 | -0.3 | -0.3 | 2.745", "2.5 | 7.37 | 8.4 | 1.0 | -0.7 | -0.7 | 2.766", "5.0 | 13.9 | 32.2 | 2.0 | -1.4 | -1.4 | 2.802", "7.5 | 19.5 | 69.0 | 3.1 | -2.1 | -2.1 | 2.839", "10.0 | 24.2 | 116.5 | 4.2 | -2.7 | -2.7 | 2.876", "12.5 | 27.9 | 172.3 | 5.3 | -3.3 | -3.3 | 2.914", "15.0 | 30.6 | 234.2 | 6.3 | -3.9 | -3.9 | 2.953", "17.5 | 32.3 | 300.0 | 7.3 | -4.5 | -4.5 | 2.991", "20.0 | 32.8 | 367.3 | 8.1 | -5.1 | -5.1 | 3.028", "22.5 | 32.2 | 433.6 | 8.8 | -5.8 | -5.8 | 3.065", "25.0 | 30.6 | 496.6 | 9.3 | -6.5 | -6.5 | 3.1"]}, "tests_of_stability_r2SCAN": {"columns": ["strain_percent", "lowest_phonon", "stiffness_of_the_softest_long_wave_GPa"], "rows": ["17.5 | 1.10 THz at q = (0, 0.5, 0.5) | 33.7"]}, "path_PBEsol_strain_percent_and_stress_GPa": "0.0 0.01; 1.0 2.99; 2.5 7.22; 5.0 13.7; 7.5 19.3; 10.0 23.9; 12.5 27.5; 15.0 30.1; 17.5 31.6; 20.0 31.8; 22.5 31.1", "path_RPBE_strain_percent_and_stress_GPa": "0.0 0.0; 1.0 2.73; 2.5 6.59; 5.0 12.4; 7.5 17.4; 10.0 21.5; 12.5 24.7; 15.0 27.0; 17.5 28.3; 20.0 28.5; 22.5 27.8", "at_the_highest_stress_r2SCAN": {"space_group": "R-3c (167)", "stresses_xx_yy_zz_yz_xz_xy_GPa_tension_positive": [-0.01, -0.01, 32.8, 0.0, 0.0, 0.0], "bonds_in_the_cell_with_their_lengths_unstrained_and_here_ang": ["12 Mo–Si: 2.73 to 3.03", "6 Mo–Mo: 2.44 to 2.54", "12 Mo–Si: 2.73 to 2.64"], "structure": {"cell_ang": [[3.278, 1.893, 3.384], [-3.278, 1.893, 3.384], [0.0, -3.785, 3.384]], "atoms_ang": ["Mo 0.826 -1.430 2.538", "Mo 2.452 -0.463 4.230", "Mo 0.826 1.430 2.538", "Mo -0.826 2.355 4.230", "Mo -1.651 0.000 2.538", "Mo -1.627 -1.893 4.230", "Si 0.000 0.000 0.000", "Si 0.000 0.000 5.076"]}}, "run_times": ["r²SCAN relaxation of the crystal, in VASP (8 atoms): 330 s on 32 vCPUs (AMD EPYC).", "r²SCAN relaxations along the path, in VASP (8 atoms): 1,091 s on 32 vCPUs (AMD EPYC).", "r²SCAN single point at the peak, and a trial of moments, in VASP (8 atoms): 242 s on 32 vCPUs (Intel Xeon).", "r²SCAN phonons and stiffness of the unstrained crystal, in VASP (32 atoms): 2,490 s on 32 vCPUs (AMD EPYC).", "r²SCAN phonons and stiffness of the strained crystal, in VASP (32 atoms): 9,569 s on 32 vCPUs (AMD EPYC).", "PBEsol relaxation of the crystal, in VASP (8 atoms): 71 s on 32 vCPUs (AMD EPYC).", "PBEsol relaxations along the path, in VASP (8 atoms): 383 s on 32 vCPUs (AMD EPYC).", "RPBE relaxation of the crystal, in VASP (8 atoms): 46 s on 32 vCPUs (AMD EPYC).", "RPBE relaxations along the path, in VASP (8 atoms): 581 s on 32 vCPUs (AMD EPYC)."]}